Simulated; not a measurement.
{"material": "P6/mmm NbB₂(10-11) on P4/nmm LaOCl(001)", "family": "metals on semiconductors and insulators", "design": {"substrate": "LaOCl", "film": "NbB2", "fit": 1}, "method": "One abrupt interface between two stoichiometric slabs in vacuum, at 0 K, with the film strained to the substrate. Indices are on the axes of each space group's standard setting. Each crystal was relaxed beforehand in r²SCAN+rVV10 in VASP. The learned potential PET-MAD ranked its faces and endings, and with D3 chose the arrangement, and but for magnetic metals and some other magnets set the film's thinning and inner displacements and each slab's far face, which DFT holds as they are. r²SCAN+rVV10 in our DFT code (PAW, 480 eV, dipole correction) relaxed up to 6 Å on each side of the interface, and the same atoms of each slab alone, for up to three pairs of endings. The values are those of the pair with the highest work of separation less the cost of its two cuts, which is the potential's less what the bare slabs gain in DFT. Band edges are those of the unstrained bulk crystals in HSE06, plus any spin–orbit shift from r²SCAN in VASP, lined up by the atoms' potentials in each slab's middle, and followed to the interface along any field there.", "check_against_measurements": {"summary": "The barriers were compared with published measurements on 249 pairs, whatever face was measured and with a pair's two barriers related by its measured gap, and were 0.45 eV off for electrons and 0.53 for holes (root mean square), with the largest misses on wide gaps. Their differences between two substrates under one metal beat predicting none, though for electrons only narrowly without the gaps of over 5 eV, but those between two metals on one substrate didn't: they were 0.44 eV off against 0.38, though 70% of those measured at 0.2 eV or more had the right sign. The works were compared with those of 62 pairs, mostly from liquid drops on ceramics or glass and then raised by 28% (the median by which the solid metals' calculated surface energies exceed their liquids' measured surface tensions), and were 0.76 J/m² too high on average, most of all on nitrides, SiC and diamond, and their differences were worse than predicting none (1.04 against 0.54 J/m²). The dipole is unchecked. Where two metals' barriers were calculated to differ by 0.65 eV or more, the measured difference was typically a third of that, so a ranking of metals is the calculation's, and may not hold in real contacts. The 25 electron barriers that were calculated at 0.6 eV or less, with 1.5 eV or more for holes, were 0.5 eV too low on average. About a fifth of the library was added after this comparison: most of its magnets, ordered alloys and semimetals, every crystal of over 24 atoms, and those with Pr, Nd or a noble gas. Eleven electron barriers with those metals, seven of them Cr's, were then 0.77 eV off, or 0.43 without Cr on BN, which was 2.2 eV too low. Three more were stopped unfinished.", "properties": {"electron barrier": {"bar": "missed, with an error in a change of substrate of 0.63 eV, against a bar of 0.40 and 1.31 for predicting no change", "least_change_taken_as_resolved": "0.65 eV"}, "hole barrier": {"bar": "missed, with an error in a change of substrate of 0.80 eV, against a bar of 0.40 and 1.71 for predicting no change", "least_change_taken_as_resolved": "0.8 eV"}}, "failed": {"a barrier's change between two metals on one substrate": "an error of 0.44 eV, against a bar of 0.40 and 0.38 for predicting no change", "work of separation": "an error in a change of 1.04 J/m², against a bar of 0.45 and 0.54 for predicting no change"}}, "known_limit": "Against measurements of liquid metals on crystals with a gap, this method's works of separation did worse than predicting no change. They are those of ideal, clean faces, and can be many times the measured ones, above all on diamond, SiC and nitrides.", "warnings": ["Nothing tests how far the two crystals would react in time, or whether this interface could be grown. Other faces, endings or oxygen contents can give very different values."], "substrate": {"formula": "LaOCl", "space_group": "P4/nmm", "lattice_lengths_A": [4.099, 4.099, 6.889], "face": "(001)", "cells_in_the_ending": 1, "outer_planes_before_relaxing": "Cl, La at 1.3 Å, O₂ at 2.5 Å", "on_the_relaxed_bare_face": "each element's outermost atom lies at a depth of 0.0 Å for Cl, 1.4 Å for La and 2.6 Å for O", "hse06_gap_eV": 5.6, "r2scan_rvv10_gap_without_spin_orbit_coupling_eV": 4.47, "spin_orbit_coupling_included": true, "bare_ionisation_energy_eV": 8.01, "bare_electron_affinity_eV": 2.41}, "film": {"formula": "NbB2", "space_group": "P6/mmm", "lattice_lengths_A": [3.098, 3.098, 3.32], "face": "(10-11)", "cells_in_the_ending": 1, "outer_planes_before_relaxing": "B, Nb at 0.3 Å, B at 0.7 Å, B at 2.1 Å", "on_the_relaxed_bare_face": "each element's outermost atom lies at a depth of 0.0 Å for B and 0.4 Å for Nb", "note": "The lattice lengths are the unstrained crystal's, and the bare levels the strained film's.", "bare_work_function_eV": 4.4}, "fit": "8 cells of NbB₂(10-11) on 6 of LaOCl(001), with [10-1-2] along [100], in 100.8 Å² and 252 atoms; the film is strained by −0.8% and −4.0% in the plane and +0.7% along its normal", "values": {"electron_barrier_eV": 1.43, "hole_barrier_eV": 4.18, "work_of_separation_J_per_m2": 0.63, "shortest_distance_across_A": 2.7, "interface_dipole_eV": 0.57}, "standard_errors": {}, "definitions": {"electron_barrier_eV": "The substrate's conduction edge less the Fermi level.", "hole_barrier_eV": "The Fermi level less the substrate's valence edge.", "work_of_separation_J_per_m2": "The energy to part the interface into two relaxed slabs, with the film still strained.", "shortest_distance_across_A": "The shortest distance between an atom of the substrate and one of the film.", "interface_dipole_eV": "How far joining raises the film's levels against the substrate's, from where a common vacuum level puts them."}, "search": ["the learned potential PET-MAD, with D3's dispersion, relaxed 32 placings, and has a work of separation of 0.77 J/m² for this one", "LaOCl ends, before relaxing and in one cell of its face, in Cl, La at 1.3 Å, O₂ at 2.5 Å", "NbB₂ ends, before relaxing and in one cell of its face, in B, Nb at 0.3 Å, B at 0.7 Å, B at 2.1 Å"], "other_endings": [], "bonding": "shortest distance across 2.70 Å (Nb–Cl, the film's atom first); contacts within 1.17 times their covalent radii and 0.7 Å of both atoms' shortest: Nb–Cl 6.0 per nm² at 2.70–2.90 Å", "structure": {"cell_A": [[8.198, 0.0, 0.0], [0.0, 12.297, 0.0], [0.0, 0.0, 46.08]], "symbols": "Cl La O O La Cl Cl La O O La Cl Cl La O O La Cl Cl La O O La Cl Cl La O O La Cl Cl La O O La Cl Cl La O O La Cl Cl La O O La Cl Cl La O O La Cl Cl La O O La Cl Cl La O O La Cl Cl La O O La Cl Cl La O O La Cl Cl La O O La Cl Cl La O O La Cl Cl La O O La Cl Cl La O O La Cl Cl La O O La Cl B Nb B B Nb B B Nb B B Nb B B Nb B B Nb B B Nb B B Nb B B Nb B B Nb B B Nb B B Nb B B Nb B B Nb B B Nb B B Nb B B Nb B B Nb B B Nb B B Nb B B Nb B B Nb B B Nb B B Nb B B Nb B B Nb B B Nb B B Nb B B Nb B B Nb B B Nb B B Nb B B Nb B B Nb B B Nb B B Nb B B Nb B B Nb B B Nb B B Nb B B Nb B B Nb B B Nb B B Nb B B Nb B B Nb B B Nb B B Nb B", "substrate_atoms": 108, "positions_from_the_learned_potential_A": [[2.05, 0.0, 6.89], [0.0, 2.05, 8.3], [0.01, 0.0, 9.52], [2.05, 2.05, 9.51], [2.05, 0.0, 10.72], [0.0, 2.05, 12.08], [2.05, 0.0, 13.88], [0.0, 2.05, 15.21], [0.0, 0.0, 16.42], [2.05, 2.05, 16.42], [2.05, 0.0, 17.63], [0.0, 2.05, 18.97], [2.05, 0.0, 20.77], [0.0, 2.06, 22.06], [0.0, 0.02, 23.27], [2.06, 2.06, 23.3], [2.06, 12.29, 24.48], [8.18, 2.11, 25.81], [2.05, 4.1, 6.89], [0.0, 6.15, 8.3], [0.01, 4.1, 9.52], [2.05, 6.15, 9.51], [2.05, 4.1, 10.72], [0.0, 6.15, 12.08], [2.05, 4.1, 13.88], [0.0, 6.15, 15.21], [0.0, 4.1, 16.42], [2.05, 6.15, 16.42], [2.05, 4.1, 17.63], [0.0, 6.15, 18.97], [2.05, 4.1, 20.77], [0.0, 6.15, 22.1], [0.01, 4.1, 23.29], [2.05, 6.15, 23.33], [2.05, 4.09, 24.52], [8.18, 5.93, 25.83], [2.05, 8.2, 6.89], [0.0, 10.25, 8.3], [0.01, 8.2, 9.52], [2.05, 10.25, 9.51], [2.05, 8.2, 10.72], [0.0, 10.25, 12.08], [2.05, 8.2, 13.88], [0.0, 10.25, 15.21], [0.0, 8.2, 16.42], [2.05, 10.25, 16.42], [2.05, 8.2, 17.63], [0.0, 10.25, 18.97], [2.05, 8.2, 20.77], [8.2, 10.24, 22.08], [0.0, 8.2, 23.37], [2.05, 10.23, 23.3], [2.06, 8.21, 24.53], [8.19, 10.53, 25.83], [6.15, 0.0, 6.89], [4.1, 2.05, 8.3], [4.1, 0.0, 9.52], [6.15, 2.05, 9.51], [6.15, 0.0, 10.72], [4.1, 2.05, 12.08], [6.15, 0.0, 13.88], [4.1, 2.05, 15.21], [4.1, 0.0, 16.42], [6.15, 2.05, 16.42], [6.15, 0.0, 17.63], [4.1, 2.05, 18.97], [6.15, 0.0, 20.77], [4.1, 2.05, 22.07], [4.1, 12.28, 23.27], [6.15, 2.06, 23.3], [6.16, 0.0, 24.48], [4.09, 1.77, 25.83], [6.15, 4.1, 6.89], [4.1, 6.15, 8.3], [4.1, 4.1, 9.52], [6.15, 6.15, 9.51], [6.15, 4.1, 10.72], [4.1, 6.15, 12.08], [6.15, 4.1, 13.88], [4.1, 6.15, 15.21], [4.1, 4.1, 16.42], [6.15, 6.15, 16.42], [6.15, 4.1, 17.63], [4.1, 6.15, 18.97], [6.15, 4.1, 20.77], [4.1, 6.15, 22.1], [4.1, 4.1, 23.37], [6.15, 6.15, 23.33], [6.16, 4.08, 24.53], [4.08, 6.37, 25.83], [6.15, 8.2, 6.89], [4.1, 10.25, 8.3], [4.1, 8.2, 9.52], [6.15, 10.25, 9.51], [6.15, 8.2, 10.72], [4.1, 10.25, 12.08], [6.15, 8.2, 13.88], [4.1, 10.25, 15.21], [4.1, 8.2, 16.42], [6.15, 10.25, 16.42], [6.15, 8.2, 17.63], [4.1, 10.25, 18.97], [6.15, 8.2, 20.77], [4.1, 10.24, 22.06], [4.11, 8.2, 23.3], [6.16, 10.23, 23.3], [6.15, 8.2, 24.52], [4.08, 10.19, 25.81], [5.6, 3.85, 39.19], [3.87, 5.39, 38.77], [6.21, 5.39, 38.78], [7.27, 5.39, 37.12], [5.51, 3.85, 36.76], [7.83, 3.85, 36.43], [4.83, 5.39, 35.03], [7.15, 5.39, 34.68], [5.37, 3.85, 34.33], [6.45, 3.85, 32.93], [4.67, 5.39, 32.58], [6.99, 5.38, 32.23], [3.99, 3.85, 30.84], [6.32, 3.85, 30.47], [4.55, 5.39, 30.14], [5.64, 5.39, 28.54], [3.87, 3.84, 28.51], [6.19, 3.85, 28.04], [5.6, 6.92, 39.19], [3.87, 8.46, 38.77], [6.21, 8.46, 38.78], [7.27, 8.46, 37.12], [5.51, 6.92, 36.76], [7.83, 6.92, 36.43], [4.83, 8.46, 35.03], [7.15, 8.46, 34.68], [5.37, 6.92, 34.33], [6.45, 6.92, 32.93], [4.67, 8.46, 32.58], [6.99, 8.46, 32.23], [3.99, 6.92, 30.82], [6.31, 6.92, 30.5], [4.54, 8.46, 30.12], [5.63, 8.46, 28.5], [3.87, 6.9, 28.44], [6.22, 6.93, 28.12], [1.5, 5.39, 39.19], [7.97, 6.92, 38.77], [2.11, 6.92, 38.78], [3.17, 6.92, 37.12], [1.41, 5.39, 36.76], [3.73, 5.39, 36.43], [0.73, 6.92, 35.03], [3.05, 6.92, 34.68], [1.27, 5.39, 34.33], [2.35, 5.38, 32.93], [0.57, 6.92, 32.58], [2.89, 6.92, 32.23], [8.08, 5.38, 30.83], [2.21, 5.39, 30.5], [0.45, 6.92, 30.14], [1.54, 6.92, 28.54], [7.97, 5.4, 28.44], [2.12, 5.38, 28.12], [5.6, 10.0, 39.19], [3.87, 11.54, 38.77], [6.21, 11.54, 38.78], [7.27, 11.53, 37.12], [5.51, 10.0, 36.76], [7.83, 10.0, 36.43], [4.83, 11.53, 35.03], [7.15, 11.54, 34.68], [5.37, 10.0, 34.33], [6.45, 10.0, 32.93], [4.67, 11.54, 32.58], [6.99, 11.53, 32.23], [3.99, 10.0, 30.82], [6.31, 10.0, 30.51], [4.54, 11.53, 30.12], [5.63, 11.54, 28.53], [3.88, 10.0, 28.44], [6.22, 9.99, 28.15], [1.5, 8.46, 39.19], [7.97, 10.0, 38.77], [2.11, 10.0, 38.78], [3.17, 10.0, 37.12], [1.41, 8.46, 36.76], [3.73, 8.46, 36.43], [0.73, 10.0, 35.03], [3.05, 10.0, 34.68], [1.27, 8.46, 34.33], [2.35, 8.46, 32.93], [0.57, 10.0, 32.58], [2.89, 10.0, 32.22], [8.09, 8.46, 30.84], [2.22, 8.46, 30.47], [0.46, 10.0, 30.14], [1.55, 10.0, 28.56], [7.96, 8.46, 28.52], [2.09, 8.46, 28.04], [5.6, 0.78, 39.19], [3.87, 2.31, 38.77], [6.21, 2.31, 38.78], [7.27, 2.31, 37.12], [5.51, 0.78, 36.76], [7.83, 0.77, 36.43], [4.83, 2.31, 35.03], [7.15, 2.31, 34.68], [5.37, 0.77, 34.33], [6.45, 0.77, 32.93], [4.67, 2.31, 32.58], [6.99, 2.31, 32.22], [3.99, 0.77, 30.82], [6.32, 0.77, 30.48], [4.55, 2.31, 30.14], [5.65, 2.31, 28.55], [3.87, 0.8, 28.45], [6.22, 0.76, 28.08], [1.5, 11.54, 39.19], [7.97, 0.78, 38.77], [2.11, 0.78, 38.78], [3.17, 0.77, 37.12], [1.41, 11.54, 36.76], [3.73, 11.53, 36.43], [0.73, 0.77, 35.03], [3.05, 0.78, 34.68], [1.27, 11.53, 34.33], [2.35, 11.53, 32.93], [0.57, 0.77, 32.58], [2.89, 0.77, 32.23], [8.09, 11.53, 30.82], [2.22, 11.54, 30.48], [0.45, 0.77, 30.12], [1.53, 0.77, 28.53], [7.97, 11.51, 28.45], [2.12, 11.54, 28.08], [1.5, 2.31, 39.19], [7.97, 3.85, 38.77], [2.11, 3.85, 38.78], [3.17, 3.85, 37.12], [1.41, 2.31, 36.76], [3.73, 2.31, 36.43], [0.73, 3.85, 35.03], [3.05, 3.85, 34.68], [1.27, 2.31, 34.33], [2.35, 2.31, 32.93], [0.57, 3.85, 32.58], [2.89, 3.85, 32.23], [8.08, 2.31, 30.82], [2.21, 2.31, 30.51], [0.44, 3.85, 30.12], [1.53, 3.85, 28.51], [7.97, 2.3, 28.44], [2.12, 2.32, 28.15]], "relaxed_positions_A": [[2.05, 0.0, 6.89], [0.0, 2.05, 8.3], [0.01, 0.0, 9.52], [2.05, 2.05, 9.51], [2.05, 0.0, 10.72], [0.0, 2.05, 12.08], [2.05, 0.0, 13.88], [0.0, 2.05, 15.21], [0.0, 0.0, 16.42], [2.05, 2.05, 16.42], [2.05, 0.0, 17.63], [0.0, 2.05, 18.97], [2.05, 0.0, 20.77], [-0.01, 2.06, 22.08], [-0.01, 0.02, 23.27], [2.04, 2.06, 23.31], [2.04, 12.29, 24.5], [8.18, 2.1, 25.77], [2.05, 4.1, 6.89], [0.0, 6.15, 8.3], [0.01, 4.1, 9.52], [2.05, 6.15, 9.51], [2.05, 4.1, 10.72], [0.0, 6.15, 12.08], [2.05, 4.1, 13.88], [0.0, 6.15, 15.21], [0.0, 4.1, 16.42], [2.05, 6.15, 16.42], [2.05, 4.1, 17.63], [0.0, 6.15, 18.97], [2.05, 4.1, 20.77], [-0.01, 6.15, 22.12], [-0.01, 4.1, 23.3], [2.04, 6.15, 23.33], [2.03, 4.09, 24.54], [8.18, 5.98, 25.8], [2.05, 8.2, 6.89], [0.0, 10.25, 8.3], [0.01, 8.2, 9.52], [2.05, 10.25, 9.51], [2.05, 8.2, 10.72], [0.0, 10.25, 12.08], [2.05, 8.2, 13.88], [0.0, 10.25, 15.21], [0.0, 8.2, 16.42], [2.05, 10.25, 16.42], [2.05, 8.2, 17.63], [0.0, 10.25, 18.97], [2.05, 8.2, 20.77], [8.19, 10.24, 22.1], [-0.01, 8.2, 23.37], [2.04, 10.24, 23.31], [2.05, 8.21, 24.56], [8.17, 10.46, 25.79], [6.15, 0.0, 6.89], [4.1, 2.05, 8.3], [4.1, 0.0, 9.52], [6.15, 2.05, 9.51], [6.15, 0.0, 10.72], [4.1, 2.05, 12.08], [6.15, 0.0, 13.88], [4.1, 2.05, 15.21], [4.1, 0.0, 16.42], [6.15, 2.05, 16.42], [6.15, 0.0, 17.63], [4.1, 2.05, 18.97], [6.15, 0.0, 20.77], [4.09, 2.05, 22.1], [4.09, 12.28, 23.27], [6.14, 2.06, 23.31], [6.14, 0.01, 24.5], [4.08, 1.83, 25.79], [6.15, 4.1, 6.89], [4.1, 6.15, 8.3], [4.1, 4.1, 9.52], [6.15, 6.15, 9.51], [6.15, 4.1, 10.72], [4.1, 6.15, 12.08], [6.15, 4.1, 13.88], [4.1, 6.15, 15.21], [4.1, 4.1, 16.42], [6.15, 6.15, 16.42], [6.15, 4.1, 17.63], [4.1, 6.15, 18.97], [6.15, 4.1, 20.77], [4.09, 6.15, 22.12], [4.09, 4.1, 23.37], [6.14, 6.15, 23.33], [6.15, 4.09, 24.56], [4.08, 6.32, 25.8], [6.15, 8.2, 6.89], [4.1, 10.25, 8.3], [4.1, 8.2, 9.52], [6.15, 10.25, 9.51], [6.15, 8.2, 10.72], [4.1, 10.25, 12.08], [6.15, 8.2, 13.88], [4.1, 10.25, 15.21], [4.1, 8.2, 16.42], [6.15, 10.25, 16.42], [6.15, 8.2, 17.63], [4.1, 10.25, 18.97], [6.15, 8.2, 20.77], [4.09, 10.24, 22.08], [4.09, 8.2, 23.3], [6.14, 10.24, 23.31], [6.13, 8.21, 24.54], [4.08, 10.2, 25.77], [5.59, 3.85, 39.24], [3.86, 5.39, 38.82], [6.2, 5.39, 38.83], [7.26, 5.39, 37.17], [5.5, 3.85, 36.81], [7.82, 3.85, 36.47], [4.82, 5.39, 35.08], [7.14, 5.39, 34.72], [5.36, 3.85, 34.37], [6.44, 3.85, 32.97], [4.67, 5.38, 32.62], [6.99, 5.38, 32.24], [4.0, 3.85, 30.85], [6.34, 3.85, 30.49], [4.58, 5.39, 30.15], [5.66, 5.39, 28.53], [3.9, 3.84, 28.54], [6.22, 3.85, 28.07], [5.59, 6.92, 39.24], [3.86, 8.46, 38.82], [6.2, 8.46, 38.83], [7.26, 8.46, 37.17], [5.5, 6.92, 36.81], [7.82, 6.92, 36.47], [4.82, 8.46, 35.08], [7.14, 8.46, 34.72], [5.36, 6.92, 34.37], [6.44, 6.92, 32.97], [4.67, 8.46, 32.63], [6.99, 8.46, 32.25], [4.01, 6.92, 30.85], [6.33, 6.92, 30.53], [4.56, 8.46, 30.14], [5.66, 8.46, 28.43], [3.91, 6.9, 28.47], [6.26, 6.93, 28.15], [1.49, 5.39, 39.24], [7.96, 6.92, 38.82], [2.1, 6.92, 38.83], [3.16, 6.92, 37.17], [1.4, 5.39, 36.81], [3.72, 5.38, 36.47], [0.72, 6.92, 35.08], [3.04, 6.92, 34.72], [1.26, 5.38, 34.37], [2.34, 5.38, 32.97], [0.57, 6.92, 32.62], [2.89, 6.92, 32.24], [8.11, 5.38, 30.85], [2.23, 5.38, 30.53], [0.48, 6.92, 30.15], [1.56, 6.92, 28.53], [8.01, 5.4, 28.47], [2.16, 5.38, 28.16], [5.59, 10.0, 39.24], [3.86, 11.53, 38.82], [6.2, 11.54, 38.83], [7.26, 11.53, 37.17], [5.5, 10.0, 36.81], [7.82, 10.0, 36.47], [4.82, 11.53, 35.08], [7.14, 11.53, 34.72], [5.36, 10.0, 34.37], [6.44, 10.0, 32.97], [4.67, 11.53, 32.62], [6.99, 11.53, 32.24], [4.01, 10.0, 30.85], [6.33, 10.0, 30.54], [4.57, 11.53, 30.14], [5.66, 11.53, 28.5], [3.92, 10.0, 28.46], [6.26, 9.99, 28.18], [1.49, 8.46, 39.24], [7.96, 10.0, 38.82], [2.1, 10.0, 38.83], [3.16, 10.0, 37.17], [1.4, 8.46, 36.81], [3.72, 8.46, 36.47], [0.72, 10.0, 35.08], [3.04, 10.0, 34.72], [1.26, 8.46, 34.37], [2.34, 8.46, 32.97], [0.57, 10.0, 32.62], [2.89, 10.0, 32.24], [8.1, 8.46, 30.85], [2.25, 8.46, 30.49], [0.48, 10.0, 30.16], [1.57, 9.99, 28.54], [8.0, 8.46, 28.54], [2.12, 8.45, 28.07], [5.59, 0.78, 39.24], [3.86, 2.31, 38.82], [6.2, 2.31, 38.83], [7.26, 2.31, 37.17], [5.5, 0.77, 36.81], [7.82, 0.77, 36.47], [4.82, 2.31, 35.08], [7.14, 2.31, 34.72], [5.36, 0.77, 34.37], [6.44, 0.77, 32.97], [4.67, 2.31, 32.62], [6.99, 2.31, 32.24], [4.01, 0.77, 30.85], [6.34, 0.77, 30.5], [4.58, 2.31, 30.16], [5.67, 2.31, 28.54], [3.91, 0.8, 28.48], [6.25, 0.77, 28.12], [1.49, 11.54, 39.24], [7.96, 0.77, 38.82], [2.1, 0.78, 38.83], [3.16, 0.77, 37.17], [1.4, 11.53, 36.81], [3.72, 11.53, 36.47], [0.72, 0.77, 35.08], [3.04, 0.77, 34.72], [1.26, 11.53, 34.37], [2.34, 11.53, 32.97], [0.57, 0.77, 32.62], [2.89, 0.77, 32.24], [8.11, 11.53, 30.85], [2.24, 11.54, 30.5], [0.47, 0.78, 30.14], [1.56, 0.77, 28.5], [8.01, 11.5, 28.48], [2.15, 11.54, 28.12], [1.49, 2.31, 39.24], [7.96, 3.85, 38.82], [2.1, 3.85, 38.83], [3.16, 3.85, 37.17], [1.4, 2.31, 36.81], [3.72, 2.31, 36.47], [0.72, 3.85, 35.08], [3.04, 3.85, 34.72], [1.26, 2.31, 34.37], [2.34, 2.31, 32.97], [0.57, 3.85, 32.63], [2.89, 3.85, 32.25], [8.1, 2.31, 30.85], [2.23, 2.31, 30.54], [0.46, 3.85, 30.14], [1.56, 3.85, 28.43], [8.02, 2.3, 28.46], [2.16, 2.32, 28.18]], "largest_force_eV_per_A": 0.015}, "run_times": ["structure search with the learned potential PET-MAD and D3 (252 atoms): 253 s on 16 vCPUs (AMD EPYC).", "r²SCAN+rVV10 potentials and edges of a bulk crystal in our DFT code (6 atoms): 6 s on 16 vCPUs (AMD EPYC).", "HSE06 band edges of a bulk crystal in our DFT code (6 atoms): 8 s on 16 vCPUs (AMD EPYC).", "r²SCAN+rVV10 relaxation of a slab in our DFT code, 3 runs (108 to 252 atoms): 81 to 635 s each on 16 vCPUs (Intel Xeon).", "r²SCAN+rVV10 single point of a slab in our DFT code (252 atoms): 465 s on 60 vCPUs (Intel Xeon).", "r²SCAN+rVV10 single point of a slab in our DFT code, 2 runs (108 to 144 atoms): 68 to 124 s each on 16 vCPUs (Intel Xeon)."]}